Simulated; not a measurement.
{"property": "nucleation of a metal on a surface: a small cluster, flat against heaped", "metal": "Mn", "atoms": 3, "substrate": "bare TiN(111), ending in Ti", "series": ["Mn clusters on bare TiN(111), ending in Ti, by the number of atoms", "Clusters of 3 atoms on bare TiN(111), ending in Ti, by the metal", "Clusters of 3 Mn atoms, by the substrate"], "slab": "The slab was cut from the bulk crystal, with 7 atomic layers, of which 4 are Ti. The lowest 3 are held at the bulk's places. A held layer of O covers its back. Its cell has 96 atoms. This slab's lowest state is magnetic in r²SCAN+rVV10, and more weakly so in RPBE, which wasn't checked against a measurement.", "method": "Plane-wave PAW DFT, with a dipole correction, a 3×3 k-mesh and 0.15 eV of Gaussian smearing, from which the energies are extrapolated to none. PBEsol (cutoff 510 eV) chose the structures. r²SCAN+rVV10 (570 eV) and RPBE (510 eV) relaxed those again wherever they give a value, with no wider search. All are on r²SCAN+rVV10's lattice. In the DFT code each final energy had a search for lower electronic states with collinear spins, which doesn't try every magnetic order. There is no spin–orbit, zero-point or thermal term, and no vibrations were calculated. The free atom is in each method's lowest state, which needn't be the real atom's.", "search": "The learned potentials PET-MAD-S v1.6.0 and PET-OMat-S v1.0.0 (with D3) and a third one relaxed 370 random, grown and altered starts, and any that split or came within 4.3 Å of its periodic image was dropped. PBEsol at 450 eV on a 2×2 k-mesh shifted off Γ began to relax 10 of their low structures, and went on with 4, of which 1 had the full settings. A potential also chose some of the relaxations' steps, but every structure here ends on DFT's own forces (at most 0.06 eV/Å, or 0.08 in the other relaxed methods).", "definitions": "A cluster is heaped if an atom sits on top of others, or stands over 1.2 Å above one and clearly further from the slab, so an upright one counts. Any other is called flat, and can be tilted, puckered or even three-dimensional. Either may be a saddle. One under which a bond of the slab has parted counts apart, as reacted. Reactions, alloying and defects weren't searched for. But for their difference, the energies are of the lower of flat and heaped, and a positive binding is a gain.", "known_errors": "This method missed our own marks against measurements. In r²SCAN+rVV10, dimers' binding on metals had a median error of 47% (0.09 eV; always guessing the measured median gives 34%), too strong in 6 of 14, with the right sign in 10 of 11 changes over 0.1 eV. Lone atoms' binding, nearly all on metals, had a median error of 26% (0.53 eV; always guessing the measured median gives 15%), too strong in 21 of 26, with the right sign in 48 of 62 changes over 0.1 eV. Whether the flat cluster of six is the lower gave the observed wetting in 50 of 59 pairs, and wrongly said 'wets' in 9 and 'does not wet' in 0, while guessing that metals alone are wetted gets 50. No nitride, silica or passivated face was among these. A search of twice the effort from another seed, on 25 random pairs of this sort, ended over 0.1 eV lower for 8 of 129 structures and as much higher for 1 (by at most 1.2 eV, or 11% of that one's binding against free atoms). It found 6 forms that the first hadn't, and missed 3. With a denser mesh (and a metal one layer thicker) or a wider sheet, the binding per atom of 12 clusters of four against free atoms moved by at most 0.09 eV (2%). Heaped less flat moved by at most 0.11 eV (10% of its mean size), but for one case whose new search missed the lowest heap, by 2.0 eV.", "doubts": ["Some of these results are doubtful; see the notes after them."], "energies_eV": {"binding per atom, against lone adatoms": {"PBEsol": 0.35, "r²SCAN+rVV10": 0.28, "RPBE": 0.24}, "binding of the last atom, against a lone adatom": {"PBEsol": 0.72, "r²SCAN+rVV10": 0.91, "RPBE": 0.7}, "binding per atom, against free atoms": {"PBEsol": 3.81, "r²SCAN+rVV10": 3.34, "RPBE": 2.96}}, "agreement_on_the_sign": {"binding per atom, against lone adatoms": "all 3 methods agree"}, "forms_not_found": {"heaped": "Of the heaped structures that PBEsol followed, 1 became flat."}, "structures_in_PBEsol": {"surface_cell_ang": [[10.35, 0.0], [-5.17, 8.96]], "flat": {"shape": "planar", "raised_atoms": 0, "distances_between_neighbours_ang": [2.61, 2.61, 2.61], "each_atom's_nearest_in_the_slab_ang": ["Ti 2.55, Ti 2.56, Ti 2.76", "Ti 2.55, Ti 2.56, Ti 2.76", "Ti 2.55, Ti 2.55, Ti 2.77"], "heights_over_the_clean_slab's_highest_atom_but_H_ang": [2.01, 2.01, 2.02], "largest_move_of_a_slab_atom_but_H_ang": 0.06, "bader_charge_e": -1.4, "atoms'_Hirshfeld_moments_muB": [3.4, 3.4, 3.4], "moment_of_the_cell_muB": 5.8, "work_function_eV": 3.94, "binding_within_the_cluster_lifted_off_and_frozen_eV": 2.59, "binding_of_that_frozen_cluster_to_the_slab_eV": 8.85, "distance_to_its_periodic_image_ang": 8.2, "atoms_from_its_middle_ang": ["Mn -1.51 0.00 0.00", "Mn 0.75 -1.30 0.00", "Mn 0.75 1.30 0.00"], "nearest_slab_atoms_ang": ["Ti -0.84 -1.45 -1.99", "Ti -0.84 1.48 -1.98", "Ti 1.70 0.01 -1.98", "Ti 1.71 -2.94 -2.01", "Ti -3.40 0.01 -2.01", "Ti 1.71 2.96 -2.00"]}}, "lone_adatom": {"binding_against_the_free_atom_eV": {"PBEsol": 3.46, "r²SCAN+rVV10": 3.05, "RPBE": 2.72}, "in_PBEsol": {"each_atom's_nearest_in_the_slab_ang": ["Ti 2.62, Ti 2.63, Ti 2.64"], "heights_over_the_clean_slab's_highest_atom_but_H_ang": [2.0], "largest_move_of_a_slab_atom_but_H_ang": 0.04, "bader_charge_e": -0.46, "atoms'_Hirshfeld_moments_muB": [3.9], "moment_of_the_cell_muB": -1.3, "work_function_eV": 4.16}}, "free_atom's_unpaired_electrons": {"PBEsol": 5.0, "r²SCAN+rVV10": 5.0, "RPBE": 5.0}, "clean_slab_in_PBEsol": {"work_function_eV": 4.6}, "other_runs": "Those of the lone adatom, the clean slab and the other references are in this pair's record of two atoms, and each smaller cluster's in its own.", "notes_on_the_results": {"doubts": ["The program questioned the state or energy of the lone adatom in RPBE (unconfirmed_state), the flat cluster of 2 in RPBE (unconfirmed_state) and the flat cluster in RPBE (unconfirmed_state).", "The clean slab is magnetic in PBEsol, r²SCAN+rVV10 and RPBE, which may be an artefact, and the energies there include whatever of that magnetism the metal quenches."]}, "run_times": ["relaxations with a learned potential, and not DFT, 3 runs (99 atoms): 1 to 13 s each on one shared H100.", "search for a cluster's structures on the learned potential PET-MAD-S v1.6.0 (99 atoms): 439 s on 8 vCPUs (AMD EPYC).", "search for a cluster's structures on the learned potential PET-OMat-S v1.0.0 (99 atoms): 512 s on 8 vCPUs (AMD EPYC).", "PBEsol points of a first look at a cluster, in the DFT code, 4 runs (99 atoms): 207 to 339 s each on 16 vCPUs (AMD EPYC, Intel Xeon).", "PBEsol points of a first look at a cluster (first steps chosen on PET-MAD-S v1.6.0, corrected to them), in the DFT code, 3 runs (99 atoms): 254 to 370 s each on 16 vCPUs (AMD EPYC, Intel Xeon 6975P-C).", "PBEsol points of a first look at a cluster (first steps chosen on PET-OMat-S v1.0.0, corrected to them), in the DFT code, 3 runs (99 atoms): 280 to 406 s each on 16 vCPUs (Intel Xeon).", "PBEsol points that relax a cluster (first steps chosen on PET-OMat-S v1.0.0, corrected to them), in the DFT code (99 atoms): 149 s on 16 vCPUs (Intel Xeon 6975P-C).", "PBEsol points that relax a cluster, in the DFT code, 2 runs (99 atoms): 164 to 189 s each on 16 vCPUs (AMD EPYC, Intel Xeon).", "PBEsol points that relax a cluster (first steps chosen on PET-MAD-S v1.6.0, corrected to them), in the DFT code (99 atoms): 261 s on 16 vCPUs (AMD EPYC 9755).", "PBEsol points that relax a cluster, with the search for lower states (first steps chosen on PET-OMat-S v1.0.0, corrected to them), in the DFT code (99 atoms): 289 s on 32 vCPUs (AMD EPYC).", "r²SCAN+rVV10 points that relax a cluster, with the search for lower states (first steps chosen on PET-OMat-S v1.0.0, corrected to them), in the DFT code (99 atoms): 2,807 s on 32 vCPUs (Intel Xeon).", "RPBE points that relax a cluster, with the search for lower states (first steps chosen on PET-OMat-S v1.0.0, corrected to them), in the DFT code (99 atoms): 614 s on 32 vCPUs (AMD EPYC).", "PBEsol single points of a cluster lifted off its slab, with the search for lower states, in the DFT code (3 atoms): 26 s on 8 vCPUs (AMD EPYC 9755)."]}